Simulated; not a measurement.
{"formula": "YZr4Ir5", "space_group": "P4/mmm", "property": "orbital make-up of the electronic states", "method": {"name": "r²SCAN, with Löwdin's projections of the states", "program": "our DFT code", "known_error": "In our tests on 61 crystals, our DFT code and VASP agreed within 0.05 eV on a centre and 1 point on a share nine times in ten, but another choice of orbitals often changes a share by 10 to 60% of itself, and typically moves a centre by 0.1 eV, or by 0.3 for an early metal's d and 0.7 for a metal's p."}, "notes": ["Our DFT code projects the states on free atoms' orbitals, made orthogonal by Löwdin's method, and our own script averages over energy, so counts and shares are approximate.", "A shell's centre is the mean energy of the middle 80% of its filled states, over all its element's atoms, and its marks are the means around their 10% and 90% points. Its count includes its share of the bonds, so a formally empty shell has one too.", "Energies are from the Fermi level, and states are counted down to −12 eV, or −17 for Y 4d and Zr 4d. A shell may have gaps between its marks, so its centre is a mean and needn't be a level. Weight in a distant band can pull a mark far out, and the centre too.", "Densities of states are of both spins, and are converged to about 5%, except beside narrow peaks and in dips. Those at the Fermi level are averaged over about 0.1 eV, so beside a steep edge they take in its tail.", "The rest of the states lies in shells that aren't named, such as most elements' outer s, or in no orbital, as between the atoms. Most metals' empty p shells aren't projected on, so their neighbours' counts and shares take in part of that weight.", "The d shell of Y is wide enough to take in part of the neighbours' states, so its weight in the filled states and at the Fermi level can be too high.", "These states are calculated without spin–orbit coupling, which would split Ir 5d."], "values": {"filled_shells": {"Y 4d": {"electrons_per_atom": 2.1, "centre_eV": -2.71, "lower_mark_eV": -5.0, "upper_mark_eV": -0.6}, "Zr 4d": {"electrons_per_atom": 2.9, "centre_eV": -3.61, "lower_mark_eV": -5.5, "upper_mark_eV": -1.0}, "Ir 5d": {"electrons_per_atom": 8.0, "centre_eV": -3.34, "lower_mark_eV": -4.9, "upper_mark_eV": -1.6}}, "states_at_the_fermi_level_per_eV_per_atom": 0.72, "mean_states_per_eV_per_atom_in_ranges_from_the_fermi_level": {"−1.5 to 0 eV": 0.43, "−0.3 to 0 eV": 0.7, "0 to 0.3 eV": 0.74, "0 to 1.5 eV": 1.04}, "shares_at_the_fermi_level_percent": {"Ir 5d": 47, "Zr 4d": 32, "Y 4d": 6, "the rest": 15}, "states_at_the_fermi_level_per_eV_per_atom_of_its_element": {"Y 4d": 0.44, "Zr 4d": 0.57, "Ir 5d": 0.68}}, "structure": {"cell": {"a": 3.289, "c": 17.019}, "sites": [["Y", "1a", 0, 0, 0], ["Zr", "2g", 0, 0, 0.2085], ["Zr", "2g", 0, 0, 0.4038], ["Ir", "1d", 0.5, 0.5, 0.5], ["Ir", "2h", 0.5, 0.5, 0.1207], ["Ir", "2h", 0.5, 0.5, 0.3095]], "relaxed_in": "r²SCAN", "starting_structure": "a guess, made by putting other elements into a known structure and scaling its cell"}, "ground_state": {"method": "r²SCAN", "program": "our DFT code", "energy_above_hull_meV_per_atom": 81, "magnetic_order": "none"}, "notes_on_the_results": {"notes": ["Within 1.5 eV of the Fermi level the density of states, per eV and atom and averaged over about 0.1 eV, is highest (1.24) at +1.25 eV. Within 1.5 eV of the Fermi level it is lowest (0.22) at −0.85 eV."]}, "run_times": {"this_property": ["Our DFT code, r²SCAN single point with density of states (10 atoms, 363 k-points, 1,600-point k-mesh for the density of states): 18 s on 16 vCPUs (AMD EPYC)."]}}